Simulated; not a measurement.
{"formula": "Sr13Al14", "space_group": "C2/m", "property": "plasma frequency and Fermi velocity", "method": {"name": "r²SCAN", "program": "The DFT code and BoltzTraP2 26.3.1", "known_error": "In our tests on 28 metals, its plasma frequencies missed the measured ones by 13% in the median and were mostly too high, most of all in the magnets Fe and FeSn, at 1.7 and 2.6 times the measured."}, "notes": ["BoltzTraP2 interpolated the bands from 523 irreducible k-points. The sums over the Fermi surface are at 300 K, without spin–orbit coupling. The plasma frequency is Drude's, unscreened. All electrons are taken to have one mean free path λ, which isn't calculated. Correlations that make electrons heavier are left out.", "These are the figures of the magnetic order that is given, and can change much with that order."], "caution": "The crystal's structure or ground state is in some doubt; see the notes after the results.", "structure": {"cell": {"a": 16.344, "b": 10.233, "c": 10.195, "beta": 108.83}, "sites": [["Sr", "2a", 0, 0, 0], ["Sr", "4i", 0.1975, 0, 0.5843], ["Sr", "4i", 0.4972, 0, 0.3015], ["Sr", "8j", 0.1404, 0.2189, 0.2759], ["Sr", "8j", 0.1473, 0.2021, 0.868], ["Al", "4g", 0, 0.3642, 0], ["Al", "4h", 0, 0.2224, 0.5], ["Al", "4i", 0.0026, 0, 0.6498], ["Al", "4i", 0.267, 0, 0.1651], ["Al", "4i", 0.3443, 0, 0.9411], ["Al", "8j", 0.1546, 0.3684, 0.5844]], "relaxed_in": "r²SCAN", "starting_structure": "a guess, made by putting other elements into another crystal's structure, and relaxing or resizing it with learned potentials"}, "values": {"plasma_frequency_eV": 1.36, "rms_fermi_velocity_1e5_m_per_s": 2.34, "resistivity_times_mean_free_path_1e-16_ohm_m2": 67.2, "lowest_plasma_frequency_eV": 1.14, "highest_plasma_frequency_eV": 1.7, "resistivity_times_mean_free_path_along_best_axis_1e-16_ohm_m2": 45.3, "resistivity_times_mean_free_path_along_worst_axis_1e-16_ohm_m2": 89.8, "spin_polarisation_of_current_percent": -3}, "ground_state": {"method": "r²SCAN", "program": "dft", "energy_above_hull_meV_per_atom": 27, "magnetic_order": "ferromagnetic", "kind_of_order_is_decided_in_this_method": false}, "notes_on_the_results": {"notes": ["The plasma frequency is 1.70 eV at 6° from [10−1], 1.17 at 20° from the normal to the ab plane and 1.14 along b, with a root mean square of 1.36.", "The resistivity times λ is 45.3 × 10⁻¹⁶ Ω m² at 3° from [10−1], 87.5 at 24° from the normal to the ab plane and 89.8 along b, with a harmonic mean of 67.2.", "The mean plasma frequency is 0.95 eV for the majority spin and 0.98 eV for the minority spin, which add in squares. In these sums the two spins have 0.17 and 0.21 states per eV and atom, with root-mean-square velocities of 2.42 and 2.26 × 10⁵ m/s. With one relaxation time, the current's spin polarisation is 3%, in favour of the minority spin.", "The remaining notes are on the crystal's structure and ground state.", "The magnetic order is undecided, since a rougher run with opposed spins, which are slight within the atomic spheres, ended near or below parallel spins and wasn't followed up. DFT often gives a metal weak moments that the real one lacks, so this one's may not be real."]}, "run_times": {"this_property": ["r²SCAN single point with band energies, 7 runs (27 atoms, 5×5×5 k-mesh, spin-polarised): from 1.7 min (bands at 32 k-points) to 3.1 min (bands at 523 k-points) on 16 vCPUs, summing to 16 min.", "BoltzTraP2, band interpolation and Boltzmann transport, 4 runs (27 atoms): from 3 s (19 bands, 32 irreducible k-points) to 4 s (20 bands, 523 irreducible k-points) on 4 vCPUs (Intel Xeon), summing to 14 s.", "Together these used 4.3 vCPU-hours."]}}